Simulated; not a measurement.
{"formula": "KScP2Se7", "space_group": "C2", "property": "Bader charges", "method": {"name": "r²SCAN+rVV10, with Bader's analysis of the density", "program": "our DFT code", "known_error": "In our tests on over 100 crystals, our DFT code's and VASP's mean charges of an element differed by 0.01 e in the median, and by about 0.3 e at most, in perchlorates, where our DFT code's match a calculation with all the electrons."}, "notes": ["Sites are numbered by element in the order of the structure's list, and are given only where an element's atoms differ by 0.05 e or more.", "A Bader charge is not an oxidation state: in a salt it's usually smaller, and in an alloy it also counts how the atoms share the space.", "Our own script averages the atoms' charges, and gives any maximum of the density on a bond between two like atoms of a non-metal or metalloid to those atoms.", "The remaining notes are on the crystal's structure and ground state.", "The gap in r²SCAN+rVV10 is typically 20 to 30% too narrow, by our tests."], "caution": "The crystal's structure or ground state is in some doubt; see the notes after the results.", "values": {"mean_charges_e": {"K": 0.86, "Sc": 1.79, "P": 0.51, "Se": -0.52}, "charges_of_unlike_sites_e": {"Se1": -0.28, "Se2": -0.6, "Se3": -0.55, "Se4": -0.54}, "mean_basin_volumes_Å3": {"K": 23.1, "Sc": 10.9, "P": 14.9, "Se": 34.7}}, "structure": {"cell": {"a": 9.15, "b": 10.312, "c": 6.767, "beta": 100.84}, "sites": [["K", "2a", 0, 0, 0], ["Sc", "2b", 0, 0.5335, 0.5], ["P", "4c", 0.2027, 0.8848, 0.5871], ["Se", "2b", 0, 1.0207, 0.5], ["Se", "4c", 0.1483, 0.7166, 0.7555], ["Se", "4c", 0.1545, 0.5134, 0.2041], ["Se", "4c", 0.1997, 0.3532, 0.6785]], "relaxed_in": "r²SCAN+rVV10", "starting_structure": "a guess, made by putting other elements into another crystal's structure, and relaxing or resizing it with learned potentials"}, "ground_state": {"method": "r²SCAN+rVV10", "program": "our DFT code", "energy_above_hull_meV_per_atom": 0, "magnetic_order": "none"}, "notes_on_the_results": {"notes": ["The basins leave out 2% of the cell, where the density is under 0.001 electrons per bohr³.", "The remaining notes are on the crystal's structure and ground state.", "The crystal's relaxation moved far from the starting structure."]}, "run_times": {"this_property": ["Our DFT code, r²SCAN+rVV10 single point with Bader charges (11 atoms, 128 k-points): 22 s on 16 vCPUs (Intel Xeon)."]}}